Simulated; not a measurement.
{"material": "F-43m BAs(110) on P-3m1 HfSe₂(0001)", "family": "junctions of semiconductors and insulators", "design": {"substrate": "HfSe2", "film": "BAs", "fit": 1}, "method": "One abrupt interface between two stoichiometric slabs in vacuum, at 0 K, with the film strained to the substrate. Indices are on the axes of each space group's standard setting. Each crystal was relaxed beforehand in r²SCAN+rVV10 in VASP. The learned potential PET-MAD ranked its faces and endings, and with D3 chose the arrangement, and but for magnetic metals and some other magnets set the film's thinning and inner displacements and each slab's far face, which DFT holds as they are. r²SCAN+rVV10 in our DFT code (PAW, 480 eV, dipole correction) relaxed up to 6 Å on each side of the interface, and the same atoms of each slab alone, for up to three pairs of endings. The values are those of the pair with the highest work of separation less the cost of its two cuts, which is the potential's less what the bare slabs gain in DFT. Band edges are those of the unstrained bulk crystals in HSE06, plus any spin–orbit shift from r²SCAN in VASP, lined up by the atoms' potentials in each slab's middle, and followed to the interface along any field there.", "check_against_measurements": {"summary": "The valence offsets were compared with published measurements on 103 pairs, whatever face was measured, and the conduction offsets on 40, many of them derived from measured gaps. They were 0.91 and 0.93 eV off (root mean square). Half of the valence offsets were within 0.38 eV, but 19 missed by over 1 eV, and the worst by 3.9 eV. Sorted afterwards, those with a face that is said to be made neutral by a partly filled plane, or with a warning of a field, did no better than predicting no change, and those with a gap of over 6 eV were about 1.2 eV off. The work and the dipole are unchecked. About a fifth of the library was added after this comparison: most of its magnets, ordered alloys and semimetals, every crystal of over 24 atoms, and those with Pr, Nd or a noble gas.", "properties": {"valence offset": {"bar": "missed, with a mean error in a change of 0.92 eV, against a bar of 0.35 and 1.76 for predicting no change", "least_change_taken_as_resolved": "0.95 eV"}, "conduction offset": {"bar": "missed, with a mean error in a change of 0.70 eV, against a bar of 0.35 and 1.42 for predicting no change", "least_change_taken_as_resolved": "0.95 eV"}}}, "known_limit": "Our DFT code often warns that a k-mesh, which is shifted off Γ, lacks the crystal's symmetry. For 107 bulk crystals with that warning, the HSE06 gaps were within 0.1 eV of VASP's. Its effect on the slabs is untested.", "warnings": ["Nothing tests how far the two crystals would react in time, or whether this interface could be grown. Other faces, endings or oxygen contents can give very different values."], "caution": "Some of these results are doubtful; see the notes after them.", "substrate": {"formula": "HfSe2", "space_group": "P-3m1", "lattice_lengths_A": [3.755, 3.755, 6.19], "face": "(0001)", "cells_in_the_ending": 1, "outer_planes_before_relaxing": "Se, Hf at 1.6 Å", "on_the_relaxed_bare_face": "each element's outermost atom lies at a depth of 0.0 Å for Se and 1.5 Å for Hf", "hse06_gap_eV": 1.0, "r2scan_rvv10_gap_without_spin_orbit_coupling_eV": 0.78, "spin_orbit_coupling_included": true, "bare_ionisation_energy_eV": 5.86, "bare_electron_affinity_eV": 4.87}, "film": {"formula": "BAs", "space_group": "F-43m", "lattice_lengths_A": [4.78, 4.78, 4.78], "face": "(110)", "cells_in_the_ending": 1, "outer_planes_before_relaxing": "BAs, BAs at 1.7 Å", "on_the_relaxed_bare_face": "each element's outermost atom lies at a depth of 0.0 Å for As and 0.6 Å for B", "note": "The lattice lengths are the unstrained crystal's, and the bare levels the strained film's.", "hse06_gap_eV": 1.75, "r2scan_rvv10_gap_without_spin_orbit_coupling_eV": 1.34, "spin_orbit_coupling_included": true, "bare_ionisation_energy_eV": 5.25, "bare_electron_affinity_eV": 3.5}, "fit": "4 cells of BAs(110) on 5 of HfSe₂(0001), with [1-10] along [1-100], in 61.0 Å² and 172 atoms; the film is strained by −1.8% and −3.8% in the plane and +0.8% along its normal", "values": {"valence_offset_eV": 0.56, "conduction_offset_eV": 1.31, "work_of_separation_J_per_m2": 0.29, "shortest_distance_across_A": 3.55, "interface_dipole_eV": -0.05, "alignment": "staggered (type II), with the lower conduction edge in HfSe₂ and the higher valence edge in BAs"}, "standard_errors": {"valence_offset_eV": 0.2, "conduction_offset_eV": 0.2, "interface_dipole_eV": 0.2}, "definitions": {"valence_offset_eV": "The film's valence edge less the substrate's.", "conduction_offset_eV": "The film's conduction edge less the substrate's.", "work_of_separation_J_per_m2": "The energy to part the interface into two relaxed slabs, with the film still strained.", "shortest_distance_across_A": "The shortest distance between an atom of the substrate and one of the film.", "interface_dipole_eV": "How far joining raises the film's levels against the substrate's, from where a common vacuum level puts them.", "standard_errors": "Rough allowances for tied endings, a field in a slab, charge in r²SCAN's bands or a semimetal's gap on the k-mesh. They aren't statistical, and leave out the method's own error."}, "search": ["the learned potential PET-MAD, with D3's dispersion, relaxed 32 placings, and has a work of separation of 0.32 J/m² for this one", "HfSe₂ ends, before relaxing and in one cell of its face, in Se, Hf at 1.6 Å", "BAs ends, before relaxing and in one cell of its face, in BAs, BAs at 1.7 Å"], "other_endings": [], "bonding": "shortest distance across 3.55 Å (As–Se, the film's atom first); contacts within 1.17 times their covalent radii and 0.7 Å of both atoms' shortest: none", "structure": {"cell_A": [[0.0, 6.503, 0.0], [-9.387, -3.252, 0.0], [0.0, 0.0, 60.48]], "symbols": "Se Hf Se Se Hf Se Se Hf Se Se Hf Se Se Hf Se Se Hf Se Se Hf Se Se Hf Se Se Hf Se Se Hf Se Se Hf Se Se Hf Se Se Hf Se Se Hf Se Se Hf Se Se Hf Se Se Hf Se Se Hf Se Se Hf Se Se Hf Se B As B As B As B As B As B As B As B As B As B As B As B As B As B As B As B As B As B As B As B As B As B As B As B As B As B As B As B As B As B As B As B As B As B As B As B As B As B As B As B As B As B As B As B As B As B As B As B As B As B As B As B As B As B As B As B As", "substrate_atoms": 60, "positions_from_the_learned_potential_A": [[-5.63, 1.08, 6.55], [-7.51, -0.01, 8.1], [-7.51, 2.17, 9.65], [-5.63, 1.08, 12.76], [-7.51, 0.0, 14.32], [-7.51, 2.17, 15.87], [-5.63, 1.08, 18.95], [-7.51, 0.0, 20.51], [-7.51, 2.17, 22.06], [-5.63, 1.08, 25.16], [-7.51, -0.01, 26.72], [-7.51, 2.17, 28.24], [-1.88, 1.08, 6.55], [-3.76, -0.01, 8.1], [-3.76, 2.17, 9.65], [-1.88, 1.08, 12.76], [-3.75, 0.0, 14.32], [-3.75, 2.17, 15.87], [-1.88, 1.08, 18.95], [-3.75, 0.0, 20.51], [-3.75, 2.17, 22.06], [-1.88, 1.08, 25.16], [-3.76, -0.0, 26.71], [-3.76, 2.17, 28.26], [-3.76, 4.33, 6.55], [-5.64, 3.25, 8.1], [-5.63, -1.08, 9.65], [-3.75, 4.34, 12.76], [-5.63, 3.25, 14.32], [-5.63, -1.08, 15.87], [-3.75, 4.34, 18.95], [-5.63, 3.25, 20.51], [-5.63, -1.08, 22.06], [-3.75, 4.34, 25.16], [-5.63, 3.25, 26.7], [-5.62, -1.08, 28.29], [-7.51, -2.17, 6.55], [-0.0, 6.5, 8.1], [-0.0, 2.17, 9.65], [-7.51, -2.17, 12.76], [0.0, 0.0, 14.32], [-0.0, 2.17, 15.87], [-7.51, -2.17, 18.95], [0.0, 0.0, 20.51], [-0.0, 2.17, 22.06], [-7.51, -2.16, 25.15], [-9.39, -3.25, 26.7], [-0.0, 2.16, 28.29], [-0.0, 4.33, 6.55], [-1.88, 3.25, 8.1], [-1.88, 5.42, 9.65], [-0.0, 4.34, 12.76], [-1.88, 3.25, 14.32], [-1.88, 5.42, 15.87], [-0.0, 4.34, 18.95], [-1.88, 3.25, 20.51], [-1.88, 5.42, 22.06], [-9.38, 1.08, 25.16], [-1.88, 3.24, 26.71], [-1.87, 5.42, 28.26], [-4.25, 0.56, 53.37], [-5.26, 2.18, 53.93], [-1.61, 2.18, 52.05], [-2.8, 0.56, 52.02], [-3.95, 0.56, 50.3], [-5.15, 2.19, 50.32], [-6.3, 2.19, 48.62], [-2.8, 0.56, 48.62], [-3.95, 0.56, 46.91], [-5.15, 2.19, 46.91], [-6.3, 2.19, 45.21], [-2.8, 0.56, 45.21], [-3.95, 0.56, 43.51], [-5.15, 2.19, 43.51], [-1.6, 2.19, 41.8], [-2.8, 0.56, 41.8], [-3.95, 0.56, 40.1], [-5.15, 2.19, 40.1], [-6.3, 2.19, 38.4], [-2.8, 0.56, 38.4], [-3.95, 0.56, 36.69], [-5.15, 2.19, 36.69], [-6.3, 2.19, 35.01], [-2.8, 0.56, 34.99], [-3.95, 0.56, 33.27], [-5.14, 2.19, 33.29], [-6.59, 2.19, 31.93], [-2.93, 0.56, 31.38], [-8.94, -2.69, 53.37], [-0.57, 2.18, 53.93], [-6.3, -1.07, 52.05], [-7.49, 3.81, 52.02], [-8.65, -2.69, 50.3], [-0.46, 2.19, 50.32], [-1.6, 2.19, 48.62], [-7.49, 3.81, 48.62], [-8.64, -2.69, 46.91], [-0.45, 2.19, 46.91], [-1.6, 2.19, 45.21], [-7.49, 3.81, 45.21], [-8.64, -2.69, 43.51], [-0.45, 2.19, 43.51], [-6.3, -1.06, 41.8], [-7.49, 3.81, 41.8], [-8.64, -2.69, 40.1], [-0.45, 2.19, 40.1], [-1.6, 2.19, 38.4], [-7.49, 3.81, 38.4], [-8.64, -2.69, 36.69], [-0.45, 2.19, 36.69], [-1.61, 2.18, 35.01], [-7.5, 3.82, 34.99], [-8.65, -2.69, 33.26], [-0.45, 2.19, 33.28], [-1.91, 2.19, 31.92], [-7.61, 3.81, 31.38], [-4.25, 3.81, 53.37], [-5.26, -1.07, 53.93], [-1.61, 5.44, 52.05], [-2.8, 3.81, 52.02], [-3.95, 3.81, 50.3], [-5.15, -1.06, 50.32], [-6.3, -1.06, 48.62], [-2.8, 3.81, 48.62], [-3.95, 3.81, 46.91], [-5.15, -1.06, 46.91], [-6.3, -1.06, 45.21], [-2.8, 3.81, 45.21], [-3.95, 3.81, 43.51], [-5.15, -1.06, 43.51], [-1.6, 5.44, 41.8], [-2.8, 3.81, 41.8], [-3.95, 3.81, 40.1], [-5.15, -1.06, 40.1], [-6.3, -1.06, 38.4], [-2.8, 3.81, 38.4], [-3.95, 3.81, 36.69], [-5.15, -1.06, 36.69], [-6.3, -1.06, 35.01], [-2.8, 3.81, 34.99], [-3.95, 3.81, 33.27], [-5.14, -1.07, 33.29], [-6.59, -1.07, 31.93], [-2.93, 3.81, 31.38], [-8.94, 0.56, 53.37], [-0.57, 5.44, 53.93], [-6.3, 2.18, 52.05], [-7.49, 0.56, 52.02], [-8.65, 0.56, 50.3], [-0.46, 5.44, 50.32], [-1.6, 5.44, 48.62], [-7.49, 0.56, 48.62], [-8.64, 0.56, 46.91], [-0.45, 5.44, 46.91], [-1.6, 5.44, 45.21], [-7.49, 0.56, 45.21], [-8.64, 0.56, 43.51], [-0.45, 5.44, 43.51], [-6.3, 2.19, 41.8], [-7.49, 0.56, 41.8], [-8.64, 0.56, 40.1], [-0.45, 5.44, 40.1], [-1.6, 5.44, 38.4], [-7.49, 0.56, 38.4], [-8.64, 0.56, 36.69], [-0.45, 5.44, 36.69], [-1.6, 5.44, 35.01], [-7.5, 0.56, 34.99], [-8.65, 0.56, 33.27], [-0.45, 5.44, 33.29], [-1.91, 5.44, 31.93], [-7.61, 0.56, 31.39]], "relaxed_positions_A": [[-5.63, 1.08, 6.55], [-7.51, -0.01, 8.1], [-7.51, 2.17, 9.65], [-5.63, 1.08, 12.76], [-7.51, 0.0, 14.32], [-7.51, 2.17, 15.87], [-5.63, 1.08, 18.95], [-7.51, 0.0, 20.51], [-7.51, 2.17, 22.06], [-5.63, 1.07, 25.14], [-7.51, -0.01, 26.7], [-7.51, 2.17, 28.23], [-1.88, 1.08, 6.55], [-3.76, -0.01, 8.1], [-3.76, 2.17, 9.65], [-1.88, 1.08, 12.76], [-3.75, 0.0, 14.32], [-3.75, 2.17, 15.87], [-1.88, 1.08, 18.95], [-3.75, 0.0, 20.51], [-3.75, 2.17, 22.06], [-1.88, 1.08, 25.14], [-3.76, -0.0, 26.7], [-3.76, 2.17, 28.24], [-3.76, 4.33, 6.55], [-5.64, 3.25, 8.1], [-5.63, -1.08, 9.65], [-3.75, 4.34, 12.76], [-5.63, 3.25, 14.32], [-5.63, -1.08, 15.87], [-3.75, 4.34, 18.95], [-5.63, 3.25, 20.51], [-5.63, -1.08, 22.06], [-3.75, 4.34, 25.14], [-5.63, 3.25, 26.69], [-5.63, -1.09, 28.28], [-7.51, -2.17, 6.55], [-0.0, 6.5, 8.1], [-0.0, 2.17, 9.65], [-7.51, -2.17, 12.76], [0.0, 0.0, 14.32], [0.0, 2.17, 15.87], [-7.51, -2.17, 18.95], [0.0, 0.0, 20.51], [0.0, 2.17, 22.06], [-7.51, -2.16, 25.14], [-9.39, -3.25, 26.69], [-0.0, 2.16, 28.27], [-0.0, 4.33, 6.55], [-1.88, 3.25, 8.1], [-1.88, 5.42, 9.65], [0.0, 4.34, 12.76], [-1.88, 3.25, 14.32], [-1.88, 5.42, 15.87], [0.0, 4.34, 18.95], [-1.88, 3.25, 20.51], [-1.88, 5.42, 22.06], [-9.39, 1.08, 25.14], [-1.88, 3.24, 26.7], [-1.87, 5.41, 28.26], [-4.24, 0.56, 53.39], [-5.26, 2.19, 53.95], [-1.6, 2.19, 52.07], [-2.79, 0.56, 52.04], [-3.94, 0.56, 50.32], [-5.14, 2.19, 50.34], [-6.29, 2.19, 48.64], [-2.79, 0.56, 48.64], [-3.94, 0.56, 46.93], [-5.14, 2.19, 46.93], [-6.29, 2.19, 45.23], [-2.79, 0.56, 45.23], [-3.94, 0.56, 43.53], [-5.14, 2.19, 43.53], [-1.6, 2.19, 41.82], [-2.79, 0.56, 41.82], [-3.94, 0.56, 40.12], [-5.14, 2.19, 40.12], [-6.29, 2.19, 38.41], [-2.79, 0.56, 38.41], [-3.94, 0.56, 36.71], [-5.14, 2.19, 36.71], [-6.3, 2.19, 35.02], [-2.8, 0.56, 35.0], [-3.95, 0.56, 33.29], [-5.14, 2.19, 33.3], [-6.6, 2.19, 31.95], [-2.92, 0.56, 31.39], [-8.94, -2.69, 53.39], [-0.56, 2.19, 53.95], [-6.29, -1.07, 52.07], [-7.48, 3.81, 52.04], [-8.64, -2.69, 50.32], [-0.45, 2.19, 50.34], [-1.6, 2.19, 48.64], [-7.49, 3.81, 48.64], [-8.64, -2.69, 46.93], [-0.45, 2.19, 46.93], [-1.6, 2.19, 45.23], [-7.49, 3.81, 45.23], [-8.64, -2.69, 43.53], [-0.45, 2.19, 43.53], [-6.29, -1.06, 41.82], [-7.49, 3.81, 41.82], [-8.64, -2.69, 40.12], [-0.45, 2.19, 40.12], [-1.6, 2.19, 38.41], [-7.49, 3.81, 38.41], [-8.64, -2.69, 36.71], [-0.45, 2.19, 36.71], [-1.61, 2.19, 35.02], [-7.49, 3.82, 35.0], [-8.65, -2.69, 33.29], [-0.45, 2.19, 33.3], [-1.91, 2.19, 31.94], [-7.62, 3.82, 31.39], [-4.24, 3.81, 53.39], [-5.26, -1.07, 53.95], [-1.6, 5.44, 52.07], [-2.79, 3.81, 52.04], [-3.94, 3.81, 50.32], [-5.14, -1.06, 50.34], [-6.29, -1.06, 48.64], [-2.79, 3.81, 48.64], [-3.94, 3.81, 46.93], [-5.14, -1.06, 46.93], [-6.29, -1.06, 45.23], [-2.79, 3.81, 45.23], [-3.94, 3.81, 43.53], [-5.14, -1.06, 43.53], [-1.6, 5.44, 41.82], [-2.79, 3.81, 41.82], [-3.94, 3.81, 40.12], [-5.14, -1.06, 40.12], [-6.29, -1.06, 38.41], [-2.79, 3.81, 38.41], [-3.94, 3.81, 36.71], [-5.14, -1.06, 36.71], [-6.3, -1.06, 35.02], [-2.8, 3.81, 35.0], [-3.95, 3.81, 33.29], [-5.14, -1.06, 33.3], [-6.6, -1.06, 31.94], [-2.93, 3.82, 31.39], [-8.94, 0.56, 53.39], [-0.56, 5.44, 53.95], [-6.29, 2.19, 52.07], [-7.48, 0.56, 52.04], [-8.64, 0.56, 50.32], [-0.45, 5.44, 50.34], [-1.6, 5.44, 48.64], [-7.49, 0.56, 48.64], [-8.64, 0.56, 46.93], [-0.45, 5.44, 46.93], [-1.6, 5.44, 45.23], [-7.49, 0.56, 45.23], [-8.64, 0.56, 43.53], [-0.45, 5.44, 43.53], [-6.29, 2.19, 41.82], [-7.49, 0.56, 41.82], [-8.64, 0.56, 40.12], [-0.45, 5.44, 40.12], [-1.6, 5.44, 38.41], [-7.49, 0.56, 38.41], [-8.64, 0.56, 36.71], [-0.45, 5.44, 36.71], [-1.61, 5.44, 35.02], [-7.49, 0.56, 35.0], [-8.65, 0.56, 33.29], [-0.44, 5.44, 33.31], [-1.9, 5.44, 31.95], [-7.63, 0.56, 31.4]], "largest_force_eV_per_A": 0.049}, "notes_on_the_results": {"warnings": ["Alone, the slab of BAs has states deep in its gap, as a face that isn't fully reconstructed does. Its bare levels, the dipole and the work may therefore be far from a real surface's, and so may the line-up where the crystals hardly bond.", "In r²SCAN's narrower gaps the two crystals' bands overlap, so charge that passes between them may make the offsets too small."]}, "run_times": ["structure search with the learned potential PET-MAD and D3 (172 atoms): 436 s on 16 vCPUs (AMD EPYC).", "r²SCAN+rVV10 potentials and edges of a bulk crystal in our DFT code, 2 runs (2 to 3 atoms): 3 to 4 s each on 16 vCPUs (AMD EPYC).", "HSE06 band edges of a bulk crystal in our DFT code, 2 runs (2 to 3 atoms): 6 to 8 s each on 16 vCPUs (AMD EPYC, Intel Xeon).", "r²SCAN+rVV10 relaxation of a slab in our DFT code, 3 runs (60 to 172 atoms): 60 to 669 s each on 16 vCPUs (AMD EPYC, Intel Xeon).", "r²SCAN+rVV10 single point of a slab in our DFT code, 3 runs (60 to 172 atoms): 52 to 244 s each on 16 vCPUs (AMD EPYC, Intel Xeon)."]}